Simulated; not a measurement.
{"formula": "LiRaCuF6", "space_group": "P312", "property": "orbital make-up of the electronic states", "method": {"name": "r²SCAN, with Löwdin's projections of the states", "program": "our DFT code", "known_error": "In our tests on 61 crystals, our DFT code and VASP agreed within 0.05 eV on a centre and 1 point on a share nine times in ten, but another choice of orbitals often changes a share by 10 to 60% of itself, and typically moves a centre by 0.1 eV, or by 0.3 for an early metal's d and 0.7 for a metal's p."}, "notes": ["Our DFT code projects the states on free atoms' orbitals, made orthogonal by Löwdin's method, and our own script averages over energy, so counts and shares are approximate.", "A shell's centre is the mean energy of the middle 80% of its filled states, over all its element's atoms, and its marks are the means around their 10% and 90% points. Its count includes its share of the bonds, so a formally empty shell has one too.", "What a shell has below the lowest energy that is counted, as in the 2s bands of N, O and F, is left out, so its count can be short.", "Energies are from the valence-band top, and states are counted down to −12 eV. A shell may have gaps between its marks, so its centre is a mean and needn't be a level. Weight in a distant band can pull a mark far out, and the centre too.", "The shares of the highest filled and the lowest empty state are means over any states that are degenerate with them. Those within 0.3 eV can differ, since a flatter band nearby can outweigh that state.", "The rest of the states lies in shells that aren't named, such as most elements' outer s, or in no orbital, as between the atoms. Most metals' empty p shells aren't projected on, so their neighbours' counts and shares take in part of that weight.", "The empty d shell of Ra is projected on for the shares, and not for the counts.", "The d shell of Ra is wide enough to take in part of the neighbours' states, so its weight in the filled states can be too high.", "The values leave out spin–orbit coupling.", "The remaining notes are on the crystal's structure and ground state.", "Nearly all the compounds of Ra from which the hull is built are copies of like elements' compounds, so a missing competing phase is likelier than usual.", "r²SCAN can choose the wrong magnetic order, or give one to a crystal that really has none."], "caution": "The crystal's structure or ground state is in some doubt; see the notes after the results.", "structure": {"cell": {"a": 5.231, "c": 5.704}, "sites": [["Li", "1a", 0, 0, 0], ["Ra", "1d", "1/3", "2/3", 0.5], ["Cu", "1e", "2/3", "1/3", 0], ["F", "6l", 0.3526, 0.061, 0.1922]], "relaxed_in": "r²SCAN", "starting_structure": "a guess, made by putting other elements into another crystal's structure, with its cell estimated from like compounds, by learned potentials and a fit to DFT's volumes"}, "values": {"filled_shells": {"Cu 3d": {"electrons_per_atom": 8.7, "centre_eV": -3.05, "lower_mark_eV": -5.1, "upper_mark_eV": -0.6}, "F 2p": {"electrons_per_atom": 5.7, "centre_eV": -1.79, "lower_mark_eV": -3.8, "upper_mark_eV": -0.6}}, "shares_within_0.3_eV_of_the_valence_band_top_percent": {"F 2p": 70, "Cu 3d": 26, "Ra 6d": 1, "the rest": 3}, "shares_within_0.3_eV_of_the_conduction_band_bottom_percent": {"Cu 3d": 57, "F 2p": 39, "Ra 6d": 1, "the rest": 3}, "shares_of_the_highest_filled_state_percent": {"F 2p": 72, "Cu 3d": 24, "the rest": 4}, "shares_of_the_lowest_empty_state_percent": {"Cu 3d": 58, "F 2p": 38, "Ra 6d": 1, "the rest": 3}}, "ground_state": {"method": "r²SCAN", "program": "our DFT code", "energy_above_hull_meV_per_atom": 1, "magnetic_order": "antiferromagnetic"}, "notes_on_the_results": {"notes": ["The remaining notes are on the crystal's structure and ground state.", "Without a U, the gap in r²SCAN of a compound with moments on an open d shell can be several times too narrow."]}, "run_times": {"this_property": ["Our DFT code, r²SCAN single point with density of states, 2 runs (18 atoms, 75 k-points, 660-point k-mesh for the density of states, spin-polarised): 1.9 to 2.0 min each on 16 vCPUs (AMD EPYC).", "Of these, the runs added for the analysis of the shells (methods run: r²SCAN) used 30 vCPU-minutes.", "Of these, the runs added for the analysis of the band edges (methods run: r²SCAN) used 33 vCPU-minutes.", "A calculation may also rest on runs that weren't added for it."]}}